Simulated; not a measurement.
{"series": "Wet etching by water, helped by HF, with 3 further water molecules: SiF₃ bound to N", "what_changes": "the group that leaves", "about": "These values are gathered from the members' own records, and the series may have further members that aren't given here. A pair of members is compared in the methods that have both. The methods disagree on it if two put it in opposite orders, each by more than any stated margin, and it's otherwise too close to tell if one is within that margin. Signs are counted likewise. A percentage is null where the mean size is within the margin. Agreement between methods doesn't show that they're right.", "quantities": [{"quantity": "the free-energy barrier at 25 °C, in kJ/mol, as the largest rise from the separate reactants, their complex or an intermediate", "methods_and_checks": ["Each cluster is a free molecule, whose name gives the bond that breaks after a dash, or as atoms 1 and 2 of its SMILES, and one step's rate isn't a film's etch rate. The functionals' values are def2-TZVPD single points by PySCF 2.15.1, in SMD water unless another continuum is named, on B3LYP-D4's structures, which a learned potential proposed, and with B3LYP-D4's vibrations. Any CCSD(T) is Psi4 1.11's DLPNO, with MP2's correction to the basis limit and ωB97M-V's solvation. The separate reactants are the cluster alone, and the etchant with its waters, each at 1 mol/L but for water, which is pure. Every method's barrier is along the path whose top is the lowest found by ωB97M-V, though it may start from a minimum beside that path, and every method's highest free energy is on that same path, which needn't be the lowest by the other methods. These calculations missed their check against measurements. ωB97M-V's barriers are 13 kJ/mol (17%) off on average for molecules in water, and order 49 of 53 clearly different pairs rightly, but its differences are about as far off as the measured ones are large. Against films' etch rates it's 27 kJ/mol (30%) off for Si, Ge and their compounds, and 44 (54%) too low for metals' oxides. It orders only 24 of 35 clear pairs of films rightly, and wrongly makes nitride faster than silica in dilute HF, and Ge slower than Si in H₂O₂.", "Water's own path also runs in such a bath, so a barrier above water's doesn't mean that this etchant slows the step."], "members": [{"member": "SiF₃–NHSiH₃", "note": "Associative. Its record lists a doubt.", "PBE0-D3(BJ)": 30.1, "r²SCAN-D4": 26.9, "LC-ωPBE-D3(BJ)": 30.8, "CCSD(T)": 39.0, "ωB97M-V in C-PCM": 36.1}, {"member": "SiF₃–N(SiH₃)₂", "note": "Associative. Its record lists a doubt.", "PBE0-D3(BJ)": 66.6, "r²SCAN-D4": 69.5, "LC-ωPBE-D3(BJ)": 71.7, "ωB97M-V in C-PCM": 69.9}]}, {"quantity": "the path's highest free energy above the separate reactants at 25 °C, in kJ/mol", "methods_and_checks": ["Each cluster is a free molecule, whose name gives the bond that breaks after a dash, or as atoms 1 and 2 of its SMILES, and one step's rate isn't a film's etch rate. The functionals' values are def2-TZVPD single points by PySCF 2.15.1, in SMD water unless another continuum is named, on B3LYP-D4's structures, which a learned potential proposed, and with B3LYP-D4's vibrations. Any CCSD(T) is Psi4 1.11's DLPNO, with MP2's correction to the basis limit and ωB97M-V's solvation. The separate reactants are the cluster alone, and the etchant with its waters, each at 1 mol/L but for water, which is pure. Every method's barrier is along the path whose top is the lowest found by ωB97M-V, though it may start from a minimum beside that path, and every method's highest free energy is on that same path, which needn't be the lowest by the other methods. These calculations missed their check against measurements. ωB97M-V's barriers are 13 kJ/mol (17%) off on average for molecules in water, and order 49 of 53 clearly different pairs rightly, but its differences are about as far off as the measured ones are large. Against films' etch rates it's 27 kJ/mol (30%) off for Si, Ge and their compounds, and 44 (54%) too low for metals' oxides. It orders only 24 of 35 clear pairs of films rightly, and wrongly makes nitride faster than silica in dilute HF, and Ge slower than Si in H₂O₂.", "Water's own path also runs in such a bath, so a barrier above water's doesn't mean that this etchant slows the step."], "members": [{"member": "SiF₃–NHSiH₃", "PBE0-D3(BJ)": 30.1, "r²SCAN-D4": 26.9, "LC-ωPBE-D3(BJ)": 30.8, "CCSD(T)": 39.0, "ωB97M-V in C-PCM": 36.1}, {"member": "SiF₃–N(SiH₃)₂", "ωB97M-V": 38.9, "PBE0-D3(BJ)": 49.6, "r²SCAN-D4": 39.1, "LC-ωPBE-D3(BJ)": 42.3, "ωB97M-V in C-PCM": 47.0}]}]}